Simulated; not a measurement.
{"formula": "PbCr5S8", "space_group": "C2/m", "property": "magnetic ground state among collinear orders", "method": {"name": "r²SCAN", "program": "dft", "known_error": "On metals of V to Ni other than oxides and halides in our tests, it told rightly whether a magnet has a net moment or is an antiferromagnet in 82 of 96, made strong magnets' net moments 14% too large on average, and gave moments to 13 of 22 that have no magnetic order. Its competing phases and elements may have used any of our builds. Put on one zero, their energies agreed within 0.13 meV per atom in nine of ten, but about one magnetic run in fifty ended in another state."}, "notes": ["The moments are spins alone, and a site's is that within a sphere whose radius is about 0.4 of its atom's shortest bond.", "A label such as Cr1 counts that element's sites, in the structure's order.", "The values with spin–orbit coupling rest on a further run, with no atom moved and the spins started along c. All the others leave it out.", "Plain r²SCAN's moments in the antiferromagnetic metals that we tested were about right where the measured ones are large, but 1 to 2 μB too high where those are about 2 μB or less. Plain r²SCAN also gives moments, small or large, to many metals that have no magnetic order.", "Without a U, r²SCAN can turn an insulating sulfide or selenide with moments into a metal, as r²SCAN did GaV₄S₈ in our tests, though most such metals had no gap in HSE06 either.", "r²SCAN's large moments on Cr made several metals' volumes over 5% too large in our tests."], "caution": "Some of these results are doubtful; see the notes after them.", "structure": {"cell": {"a": 17.903, "b": 3.469, "c": 8.793, "beta": 105.27}, "sites": [["Pb", "2a", 0, 0, 0], ["Cr", "2c", 0, 0, 0.5], ["Cr", "4i", 0.2954, 0, 0.1678], ["Cr", "4i", 0.3387, 0, 0.5176], ["S", "4i", 0.0877, 0, 0.3356], ["S", "4i", 0.1707, 0, 0.9841], ["S", "4i", 0.2396, 0, 0.6591], ["S", "4i", 0.4238, 0, 0.3503]], "relaxed_in": "r²SCAN", "starting_structure": "a guess, made by putting other elements into another crystal's structure, and relaxing or resizing it with learned potentials"}, "values": {"magnetic_order": "antiferromagnetic", "kind_of_order_is_decided_in_this_method": false, "net_moment_μB_per_formula_unit": 0.0, "site_moments_μB": {"Cr1": [2.67, -2.67], "Cr2": [2.75, -2.75], "Cr3": [2.68, -2.68], "S1": [0.08, -0.08], "S2": [0.1, -0.1], "S4": [0.04, -0.04]}, "with_spin_orbit": {"sizes_of_spin_moments_μB": {"Cr": 2.7}}, "without_it_on_the_same_k_points": {"sizes_of_spin_moments_μB": {"Cr": 2.7}}, "list_of_orders": [{"order": "the ground state's order (spins opposed in all of the Cr2–Cr3 pairs at 3.05 Å, none of the Cr1–Cr3 pairs at 3.39 Å, none of the Cr2–Cr2 pairs at 3.44 Å, all of the Cr3–Cr3 pairs at 3.62 Å, all of the Cr1–Cr2 pairs at 4.42 Å and all of the Cr2–Cr3 pairs at 4.62 Å)", "energy_meV_per_magnetic_atom": -4.4}, {"order": "spins opposed in half of the Cr2–Cr3 pairs at 3.05 Å, half of the Cr1–Cr3 pairs at 3.39 Å, none of the Cr2–Cr2 pairs at 3.44 Å, all of the Cr3–Cr3 pairs at 3.62 Å, none of the Cr1–Cr2 pairs at 4.42 Å and half of the Cr2–Cr3 pairs at 4.62 Å", "energy_meV_per_magnetic_atom": -2.1}, {"order": "parallel spins", "energy_meV_per_magnetic_atom": 0}]}, "ground_state": {"method": "r²SCAN", "program": "dft", "energy_above_hull_meV_per_atom": 0}, "notes_on_the_results": {"notes": ["By their coarse meshes of k-points, the list's energies can be several meV off.", "The magnetic order is undecided, since the lowest states are too close to rank with confidence. One of them has a net moment of 3.1 μB per formula unit, and the values are for another. Spins are opposed in all of the Cr2–Cr3 pairs at 2.97 Å and in none of the Cr1–Cr3 pairs at 3.41 Å.", "This is the lowest state found from 33 collinear starts. The list's distances and energies, per Cr, are from rougher runs with fewer k-points, on the structure relaxed from parallel spins. With the two compared states relaxed and with the full k-points, this state lies 9.8 meV per Cr below parallel spins. The list leaves out further states, from +0.3 up."]}}